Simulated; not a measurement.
{"material": "Pm-3m SrMnO₃(110) on Pnma LaGaO₃(001)", "family": "junctions of semiconductors and insulators", "design": {"substrate": "LaGaO3", "film": "SrMnO3", "fit": 1}, "method": "One abrupt interface between two stoichiometric slabs in vacuum, at 0 K, with the film strained to the substrate. Indices are on the axes of each space group's standard setting. Each crystal was relaxed beforehand in r²SCAN+rVV10 in VASP. The learned potential PET-MAD ranked its faces and endings, and with D3 chose the arrangement, and but for magnetic metals and some other magnets set the film's thinning and inner displacements and each slab's far face, which DFT holds as they are. r²SCAN+rVV10 in our DFT code (PAW, 480 eV, dipole correction) relaxed up to 6 Å on each side of the interface, and the same atoms of each slab alone, for up to three pairs of endings. The values are those of the pair with the highest work of separation less the cost of its two cuts, which is the potential's less what the bare slabs gain in DFT. That pair's bare film is then compared, by its shape, with a table, made once beforehand, of the substrates that this library's calculations relaxed for the same cut of its face. Here the most like of them lies clearly above the lowest in a cell that tiles this one, of those with no more paired anions. So the film is also started from that lowest slab, strained to fit, and relaxed and run in the same way as the search's. It ends 0.34 J/m² lower, so the work of separation, the film's bare levels and the dipole are that film's. The field that carries the film's band edges to the interface in the joined cell is still fitted with the search's own film. Band edges are those of the unstrained bulk crystals in HSE06, plus any spin–orbit shift, lined up by the atoms' potentials in each slab's middle, and followed to the interface along any field there. The spin–orbit shifts of LaGaO₃ are from r²SCAN in VASP.", "check_against_measurements": {"summary": "The valence offsets were compared with published measurements on 103 pairs, whatever face was measured, and the conduction offsets on 40, many of them derived from measured gaps. They were 0.91 and 0.93 eV off (root mean square). Half of the valence offsets were within 0.38 eV, but 19 missed by over 1 eV, and the worst by 3.9 eV. Sorted afterwards, those with a face that is said to be made neutral by a partly filled plane, or with a warning of a field, did no better than predicting no change, and those with a gap of over 6 eV were about 1.2 eV off. The work and the dipole are unchecked. About a fifth of the library was added after this comparison: most of its magnets, ordered alloys and semimetals, every crystal of over 24 atoms, and those with Pr, Nd or a noble gas.", "properties": {"valence offset": {"bar": "missed, with a mean error in a change of 0.92 eV, against a bar of 0.35 and 1.76 for predicting no change", "least_change_taken_as_resolved": "0.95 eV"}, "conduction offset": {"bar": "missed, with a mean error in a change of 0.70 eV, against a bar of 0.35 and 1.42 for predicting no change", "least_change_taken_as_resolved": "0.95 eV"}}}, "known_limit": "Our DFT code often warns that a k-mesh, which is shifted off Γ, lacks the crystal's symmetry. For 107 bulk crystals with that warning, the HSE06 gaps were within 0.1 eV of VASP's. Its effect on the slabs is untested.", "warnings": ["HSE06 can miss a magnet's gap by over 1 eV. It makes those of iron(III)'s and chromium(III)'s oxides too wide, and those of manganese(II)'s compounds too narrow.", "Nothing tests how far the two crystals would react in time, or whether this interface could be grown. Other faces, endings or oxygen contents can give very different values."], "caution": "Some of these results are doubtful; see the notes after them.", "substrate": {"formula": "LaGaO3", "space_group": "Pnma", "lattice_lengths_A": [5.491, 7.771, 5.51], "face": "(001)", "cells_in_the_ending": 1, "outer_planes_before_relaxing": "O₂, O at 0.9 Å, La₂Ga₂ at 1.2 Å, O at 1.6 Å (the cut goes through a plane of O₄, and leaves it partly filled, with O₂)", "on_the_relaxed_bare_face": "each element's outermost atom lies at a depth of 0.0 Å for O, 0.9 Å for La and 1.0 Å for Ga", "hse06_gap_eV": 5.5, "r2scan_rvv10_gap_without_spin_orbit_coupling_eV": 4.46, "spin_orbit_coupling_included": true, "bare_ionisation_energy_eV": 7.47, "bare_electron_affinity_eV": 1.97}, "film": {"formula": "SrMnO3", "space_group": "Pm-3m", "lattice_lengths_A": [3.789, 3.789, 3.789], "face": "(110)", "cells_in_the_ending": 1, "outer_planes_before_relaxing": "O₂, Sr₂Mn₂O₂ at 1.3 Å, O₄ at 2.7 Å (the cut goes through a plane of O₄, and leaves it partly filled, with O₂)", "on_the_relaxed_bare_face": "each element's outermost atom lies at a depth of 0.0 Å for O, 1.0 Å for Sr and 1.1 Å for Mn", "space_group_note": "The group is that without the spins. The cell was relaxed in a magnetic order of lower symmetry.", "note": "The lattice lengths are the unstrained crystal's, and the bare levels the strained film's.", "hse06_gap_eV": 1.95, "r2scan_rvv10_gap_without_spin_orbit_coupling_eV": 0.97, "spin_orbit_coupling_included": false, "bare_ionisation_energy_eV": null, "bare_electron_affinity_eV": null}, "fit": "1 cell of SrMnO₃(110) on 1 of LaGaO₃(001), with [1-10] along [100], in 42.7 Å² and 160 atoms; the film is strained by +2.6% and +2.5% in the plane and −1.0% along its normal", "values": {"valence_offset_eV": 0.21, "conduction_offset_eV": -3.34, "work_of_separation_J_per_m2": 3.19, "shortest_distance_across_A": 1.88, "interface_dipole_eV": null, "alignment": "straddling (type I), with the lower conduction edge in SrMnO₃ and the higher valence edge in SrMnO₃"}, "standard_errors": {"valence_offset_eV": 0.03, "conduction_offset_eV": 0.03, "shortest_distance_across_A": 0.01, "interface_dipole_eV": null}, "definitions": {"valence_offset_eV": "The film's valence edge less the substrate's.", "conduction_offset_eV": "The film's conduction edge less the substrate's.", "work_of_separation_J_per_m2": "The energy to part the interface into two relaxed slabs, with the film still strained.", "shortest_distance_across_A": "The shortest distance between an atom of the substrate and one of the film.", "interface_dipole_eV": "How far joining raises the film's levels against the substrate's, from where a common vacuum level puts them.", "standard_errors": "Rough allowances for tied endings or joined cells, a field in a slab, charge in r²SCAN's bands or a semimetal's gap on the k-mesh. They aren't statistical, and leave out the method's own error."}, "search": ["the learned potential PET-MAD, with D3's dispersion, relaxed 32 placings of 2 pairs of endings, and has a work of separation of 3.04 J/m² for this one, against its own bare slabs", "LaGaO₃ ends, before relaxing and in one cell of its face, in O₂, O at 0.9 Å, La₂Ga₂ at 1.2 Å, O at 1.6 Å (the cut goes through a plane of O₄, and leaves it partly filled, with O₂)", "SrMnO₃ ends, before relaxing and in one cell of its face, in O₂, Sr₂Mn₂O₂ at 1.3 Å, O₄ at 2.7 Å (the cut goes through a plane of O₄, and leaves it partly filled, with O₂)", "the potential has no spin, and was given Ge in place of Mn"], "other_endings": ["with LaGaO₃ ending in O₂, O at 1.1 Å, La₂Ga₂ at 1.5 Å, O at 1.9 Å (the cut goes through a plane of O₄, and leaves it partly filled, with O₂), the search's own cells rank 0.00 J/m² behind in the same DFT, and that pair was taken no further", "another pair of endings ties with the first, in this ranking or in the potential's alone, so its values could have come first"], "bonding": "shortest distance across 1.88 Å (Mn–O, the film's atom first); contacts within 1.17 times their covalent radii and 0.7 Å of both atoms' shortest: Mn–O 4.7 per nm² at 1.88 Å, O–Ga 4.7 per nm² at 1.99 Å, Sr–O 4.7 per nm² at 2.50–2.94 Å, O–La 9.4 per nm² at 2.51–2.77 Å", "magnetism": ["bulk SrMnO₃ is antiferromagnetic, with 2.7 µB on Mn, which came lowest from 4 collinear starts in VASP's r²SCAN before it was relaxed, by 11 meV for each magnetic atom; longer and non-collinear orders weren't tried, and the real crystal's may differ", "in our DFT code's spheres, which differ from VASP's, its magnetic atoms nearest the interface have 2.4 µB on Mn, against 2.2 µB on Mn at the bare face; inside the slab they have 2.4 µB on Mn", "SrMnO₃'s cells are counted as magnetic ones, and its slab's moments needn't cancel", "SrMnO₃'s edges leave out spin–orbit coupling", "with spins started as in the bulk, the joined cell has 0.0 µB, and its parts 0.0"], "moments_of_the_structures_atoms_bohr_magnetons": [-0.0, 0.0, 0.0, -0.0, -0.0, 0.0, -0.0, 0.0, 0.0, 0.0, -0.0, -0.0, -0.0, -0.0, 0.0, 0.0, -0.0, -0.0, -0.0, 0.0, -0.0, -0.0, -0.0, -0.0, 0.0, 0.0, -0.0, -0.0, -0.0, 0.0, -0.0, 0.0, -0.0, -0.0, 0.0, -0.0, -0.0, -0.0, -0.0, 0.0, -0.0, 0.0, -0.0, -0.0, 0.0, -0.0, -0.0, 0.0, -0.0, 0.0, -0.0, 0.0, -0.0, 0.0, 0.0, -0.0, -0.0, 0.0, -0.0, 0.0, -0.0, 0.0, 0.0, -0.0, 0.0, -0.0, 0.0, -0.0, 0.02, -0.02, 0.09, -0.09, 0.0, 2.25, -0.0, -0.0, -2.25, 0.0, -0.01, 0.01, 0.01, -0.01, -0.0, 2.38, -0.0, 0.0, -2.38, 0.0, 0.0, -0.01, -0.0, 0.01, -0.0, 2.43, 0.0, 0.0, -2.43, 0.0, -0.01, 0.01, 0.01, -0.01, -0.0, 2.42, -0.0, 0.0, -2.42, -0.0, 0.0, -0.0, -0.0, 0.0, 0.0, 2.42, 0.0, 0.0, -2.42, 0.0, -0.0, 0.0, 0.0, -0.0, 0.0, 2.42, -0.0, -0.0, -2.42, -0.0, 0.0, 0.0, 0.0, -0.0, 0.0, 2.42, 0.0, -0.0, -2.42, 0.0, 0.0, 0.0, -0.0, -0.0, -0.0, 2.41, 0.0, 0.0, -2.41, -0.0, 0.01, 0.01, -0.01, -0.01, 0.0, 2.41, -0.0, -0.0, -2.41, 0.0, -0.03, 0.03], "structure": {"cell_A": [[5.491, 0.0, 0.0], [0.0, 7.771, 0.0], [0.0, 0.0, 56.0]], "symbols": "O O O La Ga Ga La O O O O O O La Ga Ga La O O O O O O La Ga Ga La O O O O O O La Ga Ga La O O O O O O La Ga Ga La O O O O O O La Ga Ga La O O O O O O La Ga Ga La O O O O O Sr Mn O Sr Mn O O O O O Sr Mn O Sr Mn O O O O O Sr Mn O Sr Mn O O O O O Sr Mn O Sr Mn O O O O O Sr Mn O Sr Mn O O O O O Sr Mn O Sr Mn O O O O O Sr Mn O Sr Mn O O O O O Sr Mn O Sr Mn O O O O O Sr Mn O Sr Mn O O O", "substrate_atoms": 70, "positions_from_the_learned_potential_A": [[4.54, 3.84, 6.72], [4.55, 0.04, 6.72], [2.49, 5.83, 7.33], [0.05, 1.95, 7.64], [2.94, 7.71, 7.73], [2.94, 3.96, 7.73], [5.48, 5.83, 7.65], [2.63, 1.94, 7.79], [1.28, 4.03, 8.88], [1.28, 7.63, 8.88], [3.95, 4.17, 9.33], [3.95, 7.48, 9.33], [5.37, 1.94, 10.06], [2.6, 5.83, 10.43], [0.01, 0.01, 10.44], [0.01, 3.87, 10.44], [2.82, 1.94, 10.41], [0.13, 5.83, 10.78], [1.51, 3.58, 11.68], [1.51, 0.3, 11.68], [4.26, 3.6, 11.97], [4.26, 0.29, 11.97], [2.8, 5.83, 12.82], [0.12, 1.94, 13.17], [2.75, 0.0, 13.2], [2.75, 3.89, 13.2], [5.37, 5.83, 13.23], [2.7, 1.94, 13.58], [1.23, 4.17, 14.44], [1.23, 7.48, 14.44], [3.97, 4.17, 14.72], [3.97, 7.48, 14.72], [5.44, 1.94, 15.58], [2.62, 5.83, 15.93], [0.0, 0.0, 15.96], [0.0, 3.89, 15.96], [2.87, 1.94, 15.99], [0.05, 5.83, 16.34], [1.52, 3.6, 17.19], [1.52, 0.29, 17.19], [4.26, 3.6, 17.48], [4.26, 0.29, 17.48], [2.8, 5.83, 18.33], [0.12, 1.94, 18.68], [2.75, 0.0, 18.71], [2.75, 3.89, 18.71], [5.37, 5.83, 18.74], [2.7, 1.94, 19.09], [1.24, 4.17, 19.94], [1.24, 7.49, 19.94], [3.99, 4.17, 20.19], [3.99, 7.49, 20.19], [5.49, 1.94, 21.1], [2.65, 5.83, 21.46], [5.49, 7.76, 21.44], [5.49, 3.89, 21.44], [2.83, 1.94, 21.53], [0.02, 5.83, 21.79], [1.48, 3.7, 22.71], [1.48, 0.18, 22.71], [4.22, 3.62, 22.89], [4.22, 0.26, 22.9], [2.82, 5.83, 23.95], [0.08, 1.94, 24.19], [2.77, 0.02, 24.2], [2.77, 3.86, 24.2], [5.45, 5.83, 24.22], [2.67, 1.94, 24.38], [1.27, 4.04, 25.49], [1.27, 7.61, 25.48], [4.27, 3.88, 49.28], [4.27, 7.77, 49.28], [2.97, 5.83, 48.33], [5.48, 3.89, 48.03], [0.27, 1.94, 48.05], [2.97, 1.94, 48.33], [5.48, 0.01, 48.03], [0.28, 5.82, 48.05], [1.65, 7.77, 47.09], [4.33, 7.77, 46.6], [1.65, 3.88, 47.09], [4.33, 3.88, 46.6], [0.08, 1.94, 45.45], [2.81, 0.0, 45.51], [2.79, 5.83, 45.51], [0.08, 5.83, 45.45], [2.81, 3.89, 45.51], [2.79, 1.94, 45.51], [4.08, 3.89, 44.07], [1.35, 3.88, 44.25], [4.08, 7.77, 44.07], [1.35, 7.77, 44.25], [2.77, 5.83, 42.83], [0.03, 3.89, 42.83], [0.03, 1.94, 42.83], [2.77, 1.94, 42.83], [0.03, 7.77, 42.83], [0.03, 5.83, 42.83], [1.4, 7.77, 41.5], [4.15, 7.77, 41.5], [1.4, 3.89, 41.5], [4.15, 3.89, 41.5], [0.03, 1.94, 40.17], [2.77, 7.77, 40.17], [2.77, 5.83, 40.17], [0.03, 5.83, 40.17], [2.77, 3.89, 40.17], [2.77, 1.94, 40.17], [4.15, 3.89, 38.85], [1.4, 3.89, 38.85], [4.15, 7.77, 38.85], [1.4, 7.77, 38.85], [2.77, 5.83, 37.52], [0.03, 3.89, 37.52], [0.03, 1.94, 37.52], [2.77, 1.94, 37.52], [0.03, 7.77, 37.52], [0.03, 5.83, 37.52], [1.4, 7.77, 36.19], [4.15, 7.77, 36.19], [1.4, 3.89, 36.19], [4.15, 3.89, 36.19], [0.03, 1.94, 34.87], [2.77, 7.77, 34.87], [2.77, 5.83, 34.87], [0.03, 5.83, 34.87], [2.77, 3.89, 34.87], [2.77, 1.94, 34.87], [4.15, 3.89, 33.54], [1.4, 3.89, 33.54], [4.15, 7.77, 33.54], [1.4, 7.77, 33.54], [2.77, 5.83, 32.22], [0.03, 3.89, 32.22], [0.03, 1.94, 32.22], [2.77, 1.94, 32.22], [0.03, 7.77, 32.22], [0.03, 5.83, 32.22], [1.39, 7.75, 30.86], [4.14, 7.76, 30.88], [1.39, 3.91, 30.86], [4.14, 3.9, 30.88], [0.03, 1.94, 29.56], [2.78, 0.01, 29.56], [2.78, 5.83, 29.49], [0.02, 5.83, 29.58], [2.78, 3.88, 29.56], [2.76, 1.94, 29.59], [4.16, 3.8, 28.23], [1.43, 3.83, 28.18], [4.16, 0.08, 28.23], [1.43, 0.05, 28.17], [2.76, 5.83, 26.89], [0.02, 3.91, 26.9], [0.05, 1.94, 26.72], [2.79, 1.94, 26.91], [0.02, 7.75, 26.9], [5.49, 5.83, 27.0], [4.19, 7.66, 25.58], [4.19, 3.99, 25.57]], "relaxed_positions_A": [[4.54, 3.84, 6.72], [4.55, 0.04, 6.72], [2.49, 5.83, 7.33], [0.05, 1.95, 7.64], [2.94, 7.71, 7.73], [2.94, 3.96, 7.73], [5.48, 5.83, 7.65], [2.63, 1.94, 7.79], [1.28, 4.03, 8.88], [1.28, 7.63, 8.88], [3.95, 4.17, 9.33], [3.95, 7.48, 9.33], [5.37, 1.94, 10.06], [2.6, 5.83, 10.43], [0.01, 0.01, 10.44], [0.01, 3.87, 10.44], [2.82, 1.94, 10.41], [0.13, 5.83, 10.78], [1.51, 3.58, 11.68], [1.51, 0.3, 11.68], [4.26, 3.6, 11.97], [4.26, 0.29, 11.97], [2.8, 5.83, 12.82], [0.12, 1.94, 13.17], [2.75, 0.0, 13.2], [2.75, 3.89, 13.2], [5.37, 5.83, 13.23], [2.7, 1.94, 13.58], [1.23, 4.17, 14.44], [1.23, 7.48, 14.44], [3.97, 4.17, 14.72], [3.97, 7.48, 14.72], [5.44, 1.94, 15.58], [2.62, 5.83, 15.93], [0.0, 0.0, 15.96], [0.0, 3.89, 15.96], [2.87, 1.94, 15.99], [0.05, 5.83, 16.34], [1.52, 3.6, 17.19], [1.52, 0.29, 17.19], [4.26, 3.6, 17.48], [4.26, 0.29, 17.48], [2.8, 5.83, 18.33], [0.12, 1.94, 18.68], [2.75, 0.0, 18.71], [2.75, 3.89, 18.71], [5.37, 5.83, 18.74], [2.7, 1.94, 19.09], [1.25, 4.18, 19.96], [1.25, 7.48, 19.96], [3.98, 4.16, 20.21], [3.98, 7.49, 20.21], [5.49, 1.94, 21.11], [2.65, 5.83, 21.45], [5.49, 7.76, 21.45], [5.49, 3.89, 21.45], [2.83, 1.94, 21.51], [0.02, 5.83, 21.82], [1.48, 3.69, 22.73], [1.48, 0.2, 22.73], [4.22, 3.62, 22.92], [4.23, 0.27, 22.92], [2.81, 5.83, 23.97], [0.07, 1.94, 24.22], [2.77, 0.03, 24.19], [2.77, 3.86, 24.19], [5.46, 5.83, 24.24], [2.67, 1.94, 24.44], [1.26, 4.05, 25.49], [1.26, 7.6, 25.49], [4.27, 3.88, 49.23], [4.27, 7.77, 49.23], [2.97, 5.83, 48.28], [5.48, 3.89, 47.99], [0.27, 1.94, 48.0], [2.97, 1.94, 48.28], [5.48, 0.01, 47.99], [0.28, 5.82, 48.0], [1.65, 7.77, 47.05], [4.33, 7.77, 46.56], [1.65, 3.88, 47.05], [4.33, 3.88, 46.56], [0.08, 1.94, 45.41], [2.81, 0.0, 45.47], [2.79, 5.83, 45.46], [0.08, 5.83, 45.4], [2.81, 3.89, 45.47], [2.79, 1.94, 45.46], [4.08, 3.89, 44.03], [1.35, 3.88, 44.21], [4.08, 7.77, 44.03], [1.35, 7.77, 44.21], [2.77, 5.83, 42.78], [0.03, 3.89, 42.78], [0.03, 1.94, 42.78], [2.77, 1.94, 42.78], [0.03, 7.77, 42.78], [0.03, 5.83, 42.78], [1.4, 7.77, 41.46], [4.14, 7.77, 41.46], [1.4, 3.89, 41.46], [4.14, 3.89, 41.46], [0.03, 1.94, 40.13], [2.77, 7.77, 40.13], [2.77, 5.83, 40.13], [0.03, 5.83, 40.13], [2.77, 3.89, 40.13], [2.77, 1.94, 40.13], [4.14, 3.89, 38.8], [1.4, 3.89, 38.8], [4.14, 7.77, 38.8], [1.4, 7.77, 38.8], [2.77, 5.83, 37.48], [0.03, 3.89, 37.48], [0.03, 1.94, 37.48], [2.77, 1.94, 37.48], [0.03, 7.77, 37.48], [0.03, 5.83, 37.48], [1.4, 7.77, 36.15], [4.14, 7.77, 36.15], [1.4, 3.89, 36.15], [4.14, 3.89, 36.15], [0.03, 1.94, 34.83], [2.77, 7.77, 34.83], [2.77, 5.83, 34.83], [0.03, 5.83, 34.83], [2.77, 3.89, 34.83], [2.77, 1.94, 34.83], [4.14, 3.89, 33.5], [1.4, 3.89, 33.5], [4.14, 7.77, 33.5], [1.4, 7.77, 33.5], [2.77, 5.83, 32.17], [0.03, 3.89, 32.17], [0.03, 1.94, 32.17], [2.77, 1.94, 32.17], [0.03, 7.77, 32.17], [0.03, 5.83, 32.17], [1.39, 7.75, 30.84], [4.14, 7.76, 30.87], [1.39, 3.91, 30.84], [4.14, 3.9, 30.87], [0.04, 1.94, 29.55], [2.78, 0.01, 29.53], [2.79, 5.83, 29.49], [0.03, 5.83, 29.57], [2.78, 3.88, 29.53], [2.76, 1.94, 29.59], [4.16, 3.81, 28.24], [1.44, 3.84, 28.18], [4.16, 0.07, 28.24], [1.45, 0.04, 28.18], [2.75, 5.83, 26.91], [0.02, 3.91, 26.9], [0.05, 1.94, 26.73], [2.79, 1.94, 26.94], [0.02, 7.74, 26.9], [5.49, 5.83, 27.0], [4.18, 7.65, 25.59], [4.19, 4.0, 25.59]], "largest_force_eV_per_A": 0.024}, "notes_on_the_results": {"warnings": ["LaGaO₃'s bare levels, and so the dipole, are those of its partly filled plane, and may be far from a real surface's. So may the line-up, where the crystals hardly bond.", "The slab of SrMnO₃ carries a field, by which its levels are put 0.13 eV lower at the interface than in its middle. The values are less sure for that.", "SrMnO₃'s bare levels, and so the dipole, are those of its partly filled plane, and may be far from a real surface's. So may the line-up, where the crystals hardly bond.", "Alone, the slab of SrMnO₃ has rearranged, moving an atom of O by 2.6 Å. Its bare levels are that slab's, and the work is measured against it.", "The joined cell is the search's own, and wasn't started again from the lower bare film, so it may not be the lowest. A lower one would have a higher work, and could have another line-up and dipole.", "The comparison with measurements had each search's own bare slabs and joined cell, so it doesn't test a work that is found this way."], "why_null": "Values of bare_ionisation_energy_eV, bare_electron_affinity_eV and interface_dipole_eV that aren't known to be sound are left out."}, "run_times": ["structure search with the learned potential PET-MAD and D3 (160 atoms): 599 s on 16 vCPUs (AMD EPYC).", "r²SCAN+rVV10 potentials and edges of a bulk crystal in our DFT code, 2 runs (10 to 20 atoms): 6 to 9 s each on 16 vCPUs (AMD EPYC).", "HSE06 band edges of a bulk crystal in our DFT code (20 atoms): 12 s on 60 vCPUs (AMD EPYC).", "HSE06 band edges of a bulk crystal in our DFT code (10 atoms): 10 s on 16 vCPUs (AMD EPYC).", "r²SCAN+rVV10 relaxation of a slab in our DFT code, 6 runs (70 to 160 atoms): 46 to 2,104 s each on 16 vCPUs (AMD EPYC, Intel Xeon).", "r²SCAN+rVV10 single point of a slab in our DFT code, 2 runs (160 atoms): 288 to 379 s each on 60 vCPUs (AMD EPYC, Intel Xeon).", "r²SCAN+rVV10 single point of a slab in our DFT code, 3 runs (70 to 90 atoms): 52 to 301 s each on 16 vCPUs (Intel Xeon).", "r²SCAN+rVV10 relaxation of the film that starts from the table's slab in our DFT code (90 atoms): 313 s on 16 vCPUs (Intel Xeon).", "r²SCAN+rVV10 single point of the film that starts from the table's slab in our DFT code (90 atoms): 428 s on 16 vCPUs (Intel Xeon).", "HSE06 band edges of LaGaO₃, at listed points and over the zone, in our DFT code (20 atoms): 25 s on 16 vCPUs (AMD EPYC).", "HSE06 band edges of SrMnO₃, at listed points and over the zone, in our DFT code (10 atoms): 13 s on 16 vCPUs (AMD EPYC)."]}